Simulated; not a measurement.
{"material": "rutile TiO₂ with 2 La for Ti and 1 O vacancy in 8 formula units, in the lowest arrangement found, as a (110) film clamped to the lattice of RuO₂", "wanted": "its permittivity, soft modes and gap, as a capacitor's dielectric", "method": "Plane-wave PAW PBEsol in VASP 6.6.1, at 600 eV, in a periodic cell of Ti₆La₂O₁₅, after a search with the learned potential PET-MAD. A film starts from the stress-free cell, and fails if that does.", "no_result": "In the search with the learned potential it turned into another structure from every start, so DFT didn't relax it.", "run_times": ["a search with the learned potential PET-MAD, 3 runs (12 to 23 atoms): 31 to 237 s each on 16 vCPUs (AMD EPYC).", "a search with the learned potential PET-MAD (23 atoms): 146 s on 32 vCPUs (Intel Xeon).", "PBEsol relaxation in VASP, 6 runs (12 to 23 atoms): 276 to 414 s each on 16 vCPUs (AMD EPYC, Intel Xeon).", "PBEsol forces on displaced atoms in VASP, 10 runs (23 atoms): 1,088 to 1,782 s each on 16 vCPUs (AMD EPYC, Intel Xeon)."]}